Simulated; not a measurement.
{"material": "R-3c Ga₂O₃(0001) on P4₂/mbc SeO₂(100)", "family": "junctions of semiconductors and insulators", "design": {"substrate": "SeO2", "film": "Ga2O3 R-3c", "fit": 1}, "method": "One abrupt interface between two stoichiometric slabs in vacuum, at 0 K, with the film strained to the substrate. Indices are on the axes of each space group's standard setting. Each crystal was relaxed beforehand in r²SCAN+rVV10 in VASP. The learned potential PET-MAD ranked its faces and endings, and with D3 chose the arrangement, and but for magnetic metals and some other magnets set the film's thinning and inner displacements and each slab's far face, which DFT holds as they are. r²SCAN+rVV10 in our DFT code (PAW, 480 eV, dipole correction) relaxed up to 6 Å on each side of the interface, and the same atoms of each slab alone, for up to three pairs of endings. The values are those of the pair with the highest work of separation less the cost of its two cuts, which is the potential's less what the bare slabs gain in DFT. Band edges are those of the unstrained bulk crystals in HSE06, plus any spin–orbit shift from r²SCAN in VASP, lined up by the atoms' potentials in each slab's middle, and followed to the interface along any field there.", "check_against_measurements": {"summary": "The valence offsets were compared with published measurements on 103 pairs, whatever face was measured, and the conduction offsets on 40, many of them derived from measured gaps. They were 0.91 and 0.93 eV off (root mean square). Half of the valence offsets were within 0.38 eV, but 19 missed by over 1 eV, and the worst by 3.9 eV. Sorted afterwards, those with a face that is said to be made neutral by a partly filled plane, or with a warning of a field, did no better than predicting no change, and those with a gap of over 6 eV were about 1.2 eV off. The work and the dipole are unchecked. About a fifth of the library was added after this comparison: most of its magnets, ordered alloys and semimetals, every crystal of over 24 atoms, and those with Pr, Nd or a noble gas.", "properties": {"valence offset": {"bar": "missed, with a mean error in a change of 0.92 eV, against a bar of 0.35 and 1.76 for predicting no change", "least_change_taken_as_resolved": "0.95 eV"}, "conduction offset": {"bar": "missed, with a mean error in a change of 0.70 eV, against a bar of 0.35 and 1.42 for predicting no change", "least_change_taken_as_resolved": "0.95 eV"}}}, "known_limit": "Our DFT code often warns that a k-mesh, which is shifted off Γ, lacks the crystal's symmetry. For 107 bulk crystals with that warning, the HSE06 gaps were within 0.1 eV of VASP's. Its effect on the slabs is untested.", "warnings": ["Nothing tests how far the two crystals would react in time, or whether this interface could be grown. Other faces, endings or oxygen contents can give very different values."], "substrate": {"formula": "SeO2", "space_group": "P4_2/mbc", "lattice_lengths_A": [8.244, 8.244, 5.059], "face": "(100)", "cells_in_the_ending": 1, "outer_planes_before_relaxing": "O, SeO₂ at 1.6 Å, SeO at 2.1 Å, SeO at 3.1 Å", "on_the_relaxed_bare_face": "each element's outermost atom lies at a depth of 0.0 Å for O and 1.6 Å for Se", "hse06_gap_eV": 5.02, "r2scan_rvv10_gap_without_spin_orbit_coupling_eV": 4.0, "spin_orbit_coupling_included": true, "bare_ionisation_energy_eV": 9.14, "bare_electron_affinity_eV": 4.13}, "film": {"formula": "Ga2O3", "space_group": "R-3c", "lattice_lengths_A": [4.985, 4.985, 13.421], "face": "(0001)", "cells_in_the_ending": 1, "outer_planes_before_relaxing": "Ga, O₃ at 0.8 Å, Ga at 1.6 Å, Ga at 2.2 Å", "on_the_relaxed_bare_face": "each element's outermost atom lies at a depth of 0.0 Å for Ga and 0.1 Å for O", "note": "The lattice lengths are the unstrained crystal's, and the bare levels the strained film's.", "hse06_gap_eV": 4.63, "r2scan_rvv10_gap_without_spin_orbit_coupling_eV": 3.53, "spin_orbit_coupling_included": true, "bare_ionisation_energy_eV": 7.77, "bare_electron_affinity_eV": 3.14}, "fit": "2 cells of Ga₂O₃(0001) on 1 of SeO₂(100), with [1-210] along [001], in 41.7 Å² and 140 atoms; the film is strained by +1.5% and −4.5% in the plane and +1.3% along its normal", "values": {"valence_offset_eV": 2.82, "conduction_offset_eV": 2.43, "work_of_separation_J_per_m2": 0.44, "shortest_distance_across_A": 1.99, "interface_dipole_eV": 1.44, "alignment": "staggered (type II), with the lower conduction edge in SeO₂ and the higher valence edge in Ga₂O₃"}, "standard_errors": {}, "definitions": {"valence_offset_eV": "The film's valence edge less the substrate's.", "conduction_offset_eV": "The film's conduction edge less the substrate's.", "work_of_separation_J_per_m2": "The energy to part the interface into two relaxed slabs, with the film still strained.", "shortest_distance_across_A": "The shortest distance between an atom of the substrate and one of the film.", "interface_dipole_eV": "How far joining raises the film's levels against the substrate's, from where a common vacuum level puts them."}, "search": ["the learned potential PET-MAD, with D3's dispersion, relaxed 32 placings, and has a work of separation of 0.58 J/m² for this one", "SeO₂ ends, before relaxing and in one cell of its face, in O, SeO₂ at 1.6 Å, SeO at 2.1 Å, SeO at 3.1 Å", "Ga₂O₃ ends, before relaxing and in one cell of its face, in Ga, O₃ at 0.8 Å, Ga at 1.6 Å, Ga at 2.2 Å"], "other_endings": [], "bonding": "shortest distance across 1.99 Å (Ga–O, the film's atom first); contacts within 1.17 times their covalent radii and 0.7 Å of both atoms' shortest: Ga–O 2.4 per nm² at 1.99 Å", "structure": {"cell_A": [[5.059, 0.0, 0.0], [0.0, 8.244, 0.0], [0.0, 0.0, 53.76]], "symbols": "O Se O O O Se Se O O O Se O O Se O O O Se Se O O O Se O O Se O O O Se Se O O O Se O O Se O O O Se Se O O O Se O O Se O O O Se Se O O O Se O Ga O O O Ga Ga O O O Ga Ga O O O Ga Ga O O O Ga Ga O O O Ga Ga O O O Ga Ga O O O Ga Ga O O O Ga Ga O O O Ga Ga O O O Ga Ga O O O Ga Ga O O O Ga Ga O O O Ga Ga O O O Ga Ga O O O Ga Ga O O O Ga", "substrate_atoms": 60, "positions_from_the_learned_potential_A": [[5.04, 2.52, 7.0], [5.05, 2.3, 8.57], [1.25, 0.96, 8.75], [3.79, 0.95, 8.77], [2.54, 3.68, 8.93], [2.53, 5.26, 9.29], [2.52, 1.07, 9.99], [2.51, 7.72, 10.45], [3.81, 5.26, 10.54], [1.21, 5.24, 10.49], [5.05, 6.59, 10.68], [5.06, 1.47, 11.34], [0.01, 6.76, 12.29], [5.06, 1.72, 12.94], [1.27, 3.01, 13.0], [3.79, 3.02, 13.01], [2.53, 0.5, 13.29], [2.53, 7.13, 13.58], [2.53, 3.01, 14.29], [2.53, 4.62, 14.58], [3.79, 7.11, 14.87], [1.26, 7.11, 14.87], [0.0, 5.82, 14.88], [0.0, 2.7, 15.49], [0.0, 5.54, 16.5], [0.0, 2.42, 17.11], [1.26, 1.13, 17.13], [3.79, 1.13, 17.13], [2.53, 3.62, 17.41], [2.53, 5.24, 17.7], [2.53, 1.11, 18.42], [2.53, 7.74, 18.7], [3.79, 5.25, 18.99], [1.26, 5.25, 18.99], [0.0, 6.54, 19.0], [0.0, 1.42, 19.62], [0.0, 6.83, 20.62], [0.0, 1.7, 21.23], [1.26, 2.99, 21.25], [3.79, 2.99, 21.25], [2.53, 0.5, 21.54], [2.53, 7.13, 21.82], [2.53, 3.01, 22.54], [2.53, 4.61, 22.86], [3.79, 7.12, 23.13], [1.27, 7.11, 23.13], [5.06, 5.84, 23.12], [0.0, 2.75, 23.86], [5.06, 5.52, 24.73], [5.04, 2.67, 25.47], [1.2, 1.34, 25.68], [3.8, 1.36, 25.64], [2.51, 3.79, 25.9], [2.51, 5.42, 26.06], [2.52, 1.27, 26.88], [2.52, 7.9, 27.0], [3.8, 5.54, 27.33], [1.22, 5.54, 27.33], [5.04, 6.81, 27.02], [5.04, 7.72, 28.38], [0.12, 7.77, 46.76], [1.87, 7.71, 46.6], [4.16, 6.34, 46.6], [4.26, 1.03, 46.58], [2.61, 0.91, 45.67], [2.6, 6.38, 45.33], [3.36, 7.85, 44.3], [1.02, 0.9, 44.34], [3.37, 2.17, 44.32], [0.05, 7.78, 43.45], [2.6, 0.86, 42.9], [4.35, 0.76, 42.05], [1.59, 7.75, 42.04], [4.35, 6.48, 42.03], [2.6, 6.39, 41.19], [0.05, 7.72, 40.63], [0.83, 0.99, 39.77], [1.06, 6.37, 39.78], [3.36, 7.63, 39.79], [2.57, 0.9, 38.93], [2.6, 6.35, 38.36], [1.82, 2.14, 37.52], [4.12, 0.88, 37.51], [1.82, 7.86, 37.5], [0.07, 7.77, 36.66], [2.57, 0.85, 36.1], [0.83, 6.48, 35.26], [3.59, 7.73, 35.28], [0.83, 0.76, 35.28], [2.58, 6.38, 34.41], [0.07, 7.7, 33.83], [1.83, 7.63, 33.03], [4.14, 6.32, 33.01], [4.33, 0.96, 33.0], [2.57, 0.84, 31.94], [2.57, 6.34, 31.65], [3.34, 7.77, 30.76], [1.01, 0.87, 30.72], [3.44, 2.09, 30.68], [0.02, 7.68, 30.29], [2.65, 3.65, 46.76], [4.4, 3.59, 46.6], [1.63, 2.21, 46.6], [1.74, 5.15, 46.58], [0.08, 5.04, 45.67], [0.07, 2.26, 45.33], [0.83, 3.73, 44.3], [3.55, 5.02, 44.34], [0.84, 6.29, 44.32], [2.58, 3.66, 43.45], [0.07, 4.98, 42.9], [1.82, 4.88, 42.05], [4.12, 3.62, 42.04], [1.82, 2.36, 42.03], [0.07, 2.27, 41.19], [2.57, 3.6, 40.63], [3.35, 5.11, 39.77], [3.59, 2.25, 39.78], [0.83, 3.51, 39.79], [0.04, 5.02, 38.93], [0.07, 2.23, 38.36], [4.35, 6.26, 37.52], [1.59, 5.0, 37.51], [4.35, 3.74, 37.5], [2.6, 3.65, 36.66], [0.05, 4.98, 36.1], [3.36, 2.36, 35.26], [1.05, 3.6, 35.26], [3.35, 4.88, 35.28], [0.04, 2.25, 34.39], [2.61, 3.57, 33.85], [4.35, 3.51, 32.99], [1.64, 2.21, 32.96], [1.81, 5.06, 32.99], [0.05, 4.99, 31.97], [0.03, 2.17, 31.62], [0.77, 3.64, 30.7], [3.54, 5.04, 30.7], [0.92, 6.21, 30.78], [2.53, 3.6, 30.56]], "relaxed_positions_A": [[5.04, 2.52, 7.0], [5.05, 2.3, 8.57], [1.25, 0.96, 8.75], [3.79, 0.95, 8.77], [2.54, 3.68, 8.93], [2.53, 5.26, 9.29], [2.52, 1.07, 9.99], [2.51, 7.72, 10.45], [3.81, 5.26, 10.54], [1.21, 5.24, 10.49], [5.05, 6.59, 10.68], [5.06, 1.47, 11.34], [0.01, 6.76, 12.29], [5.06, 1.72, 12.94], [1.27, 3.01, 13.0], [3.79, 3.02, 13.01], [2.53, 0.5, 13.29], [2.53, 7.13, 13.58], [2.53, 3.01, 14.29], [2.53, 4.62, 14.58], [3.79, 7.11, 14.87], [1.26, 7.11, 14.87], [0.0, 5.82, 14.88], [0.0, 2.7, 15.49], [0.0, 5.54, 16.5], [0.0, 2.42, 17.11], [1.26, 1.13, 17.13], [3.79, 1.13, 17.13], [2.53, 3.62, 17.41], [2.53, 5.24, 17.7], [2.53, 1.11, 18.42], [2.53, 7.74, 18.7], [3.79, 5.25, 18.99], [1.26, 5.25, 18.99], [0.0, 6.54, 19.0], [0.0, 1.42, 19.62], [0.0, 6.83, 20.62], [0.0, 1.7, 21.23], [1.26, 2.99, 21.25], [3.79, 2.99, 21.25], [2.53, 0.5, 21.54], [2.53, 7.13, 21.82], [2.53, 3.01, 22.54], [2.53, 4.61, 22.84], [3.8, 7.11, 23.1], [1.26, 7.11, 23.1], [5.06, 5.81, 23.1], [-0.0, 2.73, 23.86], [5.06, 5.5, 24.7], [5.04, 2.67, 25.49], [1.21, 1.37, 25.71], [3.8, 1.39, 25.68], [2.51, 3.8, 25.87], [2.51, 5.42, 26.08], [2.52, 1.29, 26.94], [2.52, 7.92, 27.02], [3.81, 5.53, 27.31], [1.22, 5.54, 27.32], [5.04, 6.83, 27.0], [5.04, 7.74, 28.34], [0.12, 7.77, 46.69], [1.88, 7.71, 46.52], [4.17, 6.33, 46.53], [4.27, 1.02, 46.5], [2.62, 0.91, 45.6], [2.6, 6.38, 45.26], [3.37, 7.85, 44.23], [1.03, 0.9, 44.26], [3.38, 2.17, 44.25], [0.05, 7.78, 43.38], [2.61, 0.86, 42.82], [4.36, 0.76, 41.98], [1.6, 7.74, 41.97], [4.36, 6.48, 41.96], [2.61, 6.39, 41.12], [0.05, 7.72, 40.56], [0.83, 0.99, 39.69], [1.07, 6.37, 39.71], [3.36, 7.63, 39.71], [2.58, 0.89, 38.85], [2.61, 6.35, 38.29], [1.83, 2.13, 37.45], [4.13, 0.87, 37.44], [1.83, 7.86, 37.43], [0.08, 7.76, 36.59], [2.58, 0.85, 36.02], [0.84, 6.47, 35.17], [3.6, 7.73, 35.19], [0.84, 0.76, 35.18], [2.59, 6.38, 34.33], [0.08, 7.7, 33.77], [1.83, 7.63, 32.94], [4.15, 6.33, 32.92], [4.35, 0.96, 32.9], [2.59, 0.85, 31.87], [2.58, 6.34, 31.57], [3.32, 7.77, 30.65], [1.02, 0.89, 30.62], [3.45, 2.09, 30.59], [0.02, 7.69, 30.32], [2.65, 3.65, 46.69], [4.41, 3.59, 46.52], [1.64, 2.21, 46.53], [1.74, 5.15, 46.5], [0.09, 5.03, 45.6], [0.07, 2.26, 45.26], [0.84, 3.73, 44.23], [3.56, 5.02, 44.26], [0.85, 6.29, 44.25], [2.58, 3.66, 43.38], [0.08, 4.98, 42.82], [1.83, 4.88, 41.98], [4.13, 3.62, 41.97], [1.83, 2.36, 41.96], [0.08, 2.27, 41.12], [2.58, 3.6, 40.56], [3.36, 5.11, 39.69], [3.59, 2.25, 39.71], [0.83, 3.51, 39.71], [0.05, 5.02, 38.85], [0.08, 2.22, 38.29], [4.36, 6.26, 37.45], [1.6, 4.99, 37.44], [4.36, 3.73, 37.43], [2.61, 3.64, 36.59], [0.05, 4.97, 36.02], [3.37, 2.36, 35.17], [1.06, 3.6, 35.17], [3.36, 4.88, 35.19], [0.04, 2.25, 34.31], [2.6, 3.57, 33.8], [4.34, 3.5, 32.9], [1.66, 2.23, 32.85], [1.81, 5.05, 32.89], [0.05, 4.99, 31.9], [0.04, 2.18, 31.54], [0.76, 3.64, 30.6], [3.55, 5.04, 30.63], [0.92, 6.21, 30.68], [2.53, 3.6, 30.63]], "largest_force_eV_per_A": 0.059}, "run_times": ["structure search with the learned potential PET-MAD and D3 (140 atoms): 491 s on 16 vCPUs (AMD EPYC).", "r²SCAN+rVV10 potentials and edges of a bulk crystal in our DFT code, 2 runs (10 to 24 atoms): 5 to 6 s each on 16 vCPUs (AMD EPYC).", "HSE06 band edges of a bulk crystal in our DFT code, 2 runs (10 to 24 atoms): 7 to 14 s each on 16 vCPUs (AMD EPYC).", "r²SCAN+rVV10 relaxation of a slab in our DFT code, 3 runs (60 to 140 atoms): 84 to 498 s each on 16 vCPUs (AMD EPYC, Intel Xeon).", "r²SCAN+rVV10 single point of a slab in our DFT code, 3 runs (60 to 140 atoms): 34 to 165 s each on 16 vCPUs (AMD EPYC, Intel Xeon)."]}